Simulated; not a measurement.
{"reaction": "Ru(Me-amd)2(CO)2 + SiH2Cl2 → Ru(Me-amd)Cl(CO)2 + SiH2ClN(C(CH3)(NCH3))(CH3)", "what": "Exchange of ligands in the gas: Me-amd on Ru changes places with Cl on the Si of SiH2Cl2.", "abbreviations": {"Me-amd": "N,N'-dimethylacetamidinate, C4H9N2"}, "about": "One reaction of two uncharged molecules in the gas. The first is a precursor for atomic layer or chemical vapour deposition, a fragment of one or the product of its earlier exchanges, and the other a co-reactant, etchant, by-product or radical that it may meet. Such reactions run where doses overlap, and are only analogues of those on a surface. The reaction was listed by rule, so the same pair may react faster in another way, and its molecules may never have been made. Each is taken as a monomer, though some, such as BH3 and many of Al's, dimerise. Formulas show which atoms are joined, and no multiple bonds.", "method": {"program": "PySCF 2.15.1, in Gaussian basis sets with density fitting. Elements beyond Kr have scalar-relativistic core potentials, and lighter ones no relativity.", "search": "The learned potential OrbMol-v2 searched each molecule's shapes, conformers and spins. It sought the path from random guesses with the bonds half made, and by drawing the free molecules together, and followed each saddle down on both sides. Isomers of one complex are taken to interconvert freely.", "structures": "The lowest few forms of each molecule and the lowest path's saddles were relaxed in ωB97X-D3(BJ), in def2-TZVP with def2-SVP on C and H. So were that path's intermediates, and the reactants' complex and the deepest one where the potential binds them by over 34 kJ/mol, in one whole spin. That functional also gave the harmonic vibrations (by finite differences), the dipoles, the Mayer bond orders and the Hirshfeld charges, whose free atoms are spherical, spin-restricted Hartree–Fock ones. A structure that is marked as repeated is ωB97X-V's instead, as are its vibrations.", "energies": "Single points on those structures in def2-TZVPD, with no counterpoise correction. ωB97M-V is the main method, and each molecule has the spin that is lowest in it. Open shells are unrestricted, and so is a singlet saddle, pair's complex or molecule with a partly filled d shell, where ωB97X-D3(BJ) finds that lower. Those states were tested for stability only in that functional, from which the others start. The d⁰ molecules of Cr, Ru and Os were tested too, unless a doubt says otherwise, but are taken as open shells only where all four functionals prefer that by 8 kJ/mol or more, since exact exchange favours it. Other singlet molecules are restricted and untested. r²SCAN has no exact exchange, and usually puts barriers too low. Spin–orbit coupling is left out, but for the levels of free O, OH and halogen atoms, which are from separate first-order PBE0 runs in our DFT code.", "thermal_terms": "Ideal gases at 1 bar, of rigid rotors with unscaled harmonic vibrations, each in one conformer. The entropy of modes under about 100 cm⁻¹ is damped by Grimme's formula. All the methods share these terms.", "rates": "Transition-state theory from the free reactants over each saddle, with Eckart's tunnelling. That is in series with their meeting, as hard spheres 5 Å across, and with the products' parting, by detailed balance with such a meeting (or for a single product, with its falling apart at kT/h). They're forward rates, in the limit of high pressure, with any complex in a steady state. An error of 10 kJ/mol changes one eightfold at 300 °C. The shared entropies' error can be tenfold too, and isn't in the spread."}, "known_errors": ["Against measurements on small molecules, ωB97M-V missed three of our five marks. Its reaction enthalpies are off by 7 kJ/mol on average (8%) in 27 cases with no transition metal, which passed, and by 20 (24%) in 14 with one, which missed. Its 16 rates of abstraction are off threefold on average, which passed. Its 12 other rates are off twentyfold, and their changes between like cases by 106%, which missed. The worst are its only two of transition metals: Ti(NMe2)4 with NH3 is ten million times too slow, for no known reason, and Fe(CO)4 with H2, which changes spin, 20,000 times too fast. Its 20 activation energies are off by 7 kJ/mol (42%), which missed. In that order CCSD(T), which lacks that Ti case, is off by 6%, 16%, elevenfold, eightfold and 21%. Four more cases have no calculated rate. Nearly all the rates are of silanes and germanes, and none is of Mo, W, Ru, Rh or Ir, nor of an exchange between centres, a silylation, an addition to an oxo or a transfer of O.", "In 47 random cases with a rate, most of them small, a separate search from other random starts gave one over ten times higher in 1 (2%), by 300,000 times, and over ten times lower in 2.", "DFT refines only the potential's lowest saddle for a stage, unless that fails. "], "molecules": {"Ru(Me-amd)2(CO)2": {"spin": "singlet", "reacting_bonds": ["Ru–N 2.09 Å, order 0.52; summed over that group's 2 donor atoms, 1.02"], "charges_e": ["Ru +0.42"], "dipole_D": 4.55, "symmetry_number": 2}, "SiH2Cl2": {"spin": "singlet", "reacting_bonds": ["Si–Cl 2.04 Å, order 1.18"], "charges_e": ["Si +0.35"], "dipole_D": 1.23, "symmetry_number": 2}, "Ru(Me-amd)Cl(CO)2": {"repeated": "So it was repeated in ωB97X-V, which gave any structure and vibrations here. ", "spin": "singlet", "reacting_bonds": ["Ru–Cl 2.33 Å, order 0.89"], "charges_e": ["Ru +0.43"], "dipole_D": 6.69, "symmetry_number": 1}, "SiH2ClN(C(CH3)(NCH3))(CH3)": {"spin": "singlet", "reacting_bonds": ["Si–N 1.79 Å, order 0.88; summed over that group's 2 donor atoms, 1.37"], "charges_e": ["Si +0.33"], "dipole_D": 6.37, "symmetry_number": 1}}, "reaction_enthalpy_at_298_K_kJ_mol": {"ωB97M-V": 42.9, "PW6B95-D3(BJ)": 35.2, "PBE0-D3(BJ)": 36.7, "r²SCAN-D4": 41.3, "range": "7.7 kJ/mol, 20% of their mean size", "signs": "agree"}, "of_which_zero_point_kJ_mol": 1.0, "reaction_entropy_at_298_K_J_mol_K": 23.6, "ωB97M-V_reaction_free_energy_at_1_bar_kJ_mol": {"100 °C": 33.6, "200 °C": 30.2, "300 °C": 26.8, "400 °C": 23.1}, "paths": [{"whole_spin": "singlet", "tries": 240, "path": "The lowest found. A lower one may exist.", "stages": [{"saddle_between": "the reactants' complex and the products' complex, by descents on the potential, whose saddle is like this one", "imaginary_mode_cm-1": "99i", "enthalpy_over_the_free_reactants_at_298_K_kJ_mol": {"ωB97M-V": 0.0, "PW6B95-D3(BJ)": 5.7, "PBE0-D3(BJ)": 9.1, "r²SCAN-D4": 12.6, "range": "12.6 kJ/mol, of values near zero", "signs": "too near zero to tell"}, "of_which_zero_point_kJ_mol": 10.0, "entropy_at_298_K_J_mol_K": -213.9, "parting": ["Ru–N 2.10 Å, order 0.43; summed over that group's 2 donor atoms, 0.58", "Si–Cl 2.32 Å, order 0.72"], "forming": ["Ru–Cl 3.12 Å, order 0.21", "Si–N 1.81 Å, order 0.79"], "charge_on_the_first_reactants_atoms_e": 0.44, "structure_Å": "Ru 0.00 0.00 0.00; C -2.02 2.06 2.33; H -1.90 2.91 1.65; H -2.92 1.50 2.03; H -2.14 2.44 3.35; N -0.82 1.21 2.19; C -0.90 -0.11 2.63; C -1.73 -0.53 3.80; H -2.22 0.32 4.28; H -1.08 -0.99 4.56; H -2.48 -1.28 3.49; N -0.23 -0.91 1.88; C -0.07 -2.32 2.19; H -0.89 -2.90 1.75; H 0.88 -2.67 1.76; H -0.04 -2.50 3.28; C -3.34 -0.26 -0.03; H -4.06 0.57 0.05; H -3.78 -1.03 -0.70; H -3.25 -0.72 0.97; N -2.04 0.16 -0.47; C -1.80 0.92 -1.54; C -2.89 1.57 -2.35; H -3.36 2.37 -1.75; H -2.50 2.02 -3.27; H -3.66 0.84 -2.61; N -0.50 1.01 -1.74; C 0.20 1.82 -2.69; H -0.46 2.17 -3.51; H 0.64 2.71 -2.20; H 1.01 1.24 -3.15; C 1.89 0.19 0.05; O 3.03 0.28 -0.01; C 0.18 -1.54 -0.92; O 0.26 -2.53 -1.51; Cl 0.70 3.00 0.49; Si 0.68 2.12 2.63; H 0.42 3.48 3.12; H 1.96 1.47 2.34; Cl 0.74 1.34 4.73"}], "lowest_complexes_found": [{"what": "the reactants' complex", "enthalpy_over_the_free_reactants_at_298_K_kJ_mol": {"ωB97M-V": -50.1, "PW6B95-D3(BJ)": -42.2, "PBE0-D3(BJ)": -45.2, "r²SCAN-D4": -32.2, "range": "17.9 kJ/mol, 42% of their mean size", "signs": "agree"}, "entropy_at_298_K_J_mol_K": -212.2, "parting": ["Ru–N 2.11 Å, order 0.43", "Si–Cl 2.20 Å, order 0.93"], "forming": ["Ru–Cl 3.52 Å, order 0.06", "Si–N 1.89 Å, order 0.79"], "other_bonds_between_the_two": ["Ru–Si 2.69 Å, order 0.38", "Ru–H 1.66 Å, order 0.47"], "charge_on_the_first_reactants_atoms_e": 0.32}, {"what": "the products' complex", "enthalpy_over_the_free_reactants_at_298_K_kJ_mol": {"ωB97M-V": -60.5, "PW6B95-D3(BJ)": -50.2, "PBE0-D3(BJ)": -48.1, "r²SCAN-D4": -39.8, "range": "20.7 kJ/mol, 42% of their mean size", "signs": "agree"}, "entropy_at_298_K_J_mol_K": -207.0, "parting": ["Ru–N 2.19 Å, order 0.36", "Si–Cl 2.57 Å, order 0.41"], "forming": ["Ru–Cl 2.41 Å, order 0.70", "Si–N 1.77 Å, order 0.94; summed over that group's 2 donor atoms, 0.97"], "charge_on_the_first_reactants_atoms_e": 0.3}]}], "rates": {"°C": [100, 200, 300, 400], "log10_rate_constant_cm3_per_molecule_and_s": {"ωB97M-V": [-17.5, -17.2, -17.0, -16.8], "PW6B95-D3(BJ)": [-18.3, -17.9, -17.5, -17.3], "PBE0-D3(BJ)": [-18.8, -18.3, -17.8, -17.5], "r²SCAN-D4": [-19.3, -18.6, -18.2, -17.8], "range": [1.8, 1.4, 1.2, 1.0]}, "ωB97M-V_log10_chance_per_collision": [-7.9, -7.7, -7.5, -7.3], "ωB97M-V_limited_at_300_°C_by": "a saddle", "ωB97M-V_tunnelling_factor_at_the_highest_saddle": [1.0, 1.0, 1.0, 1.0]}, "doubts": ["Some of these results are doubtful; see the notes after them."], "notes_on_the_results": {"doubts": ["Its highest saddle lies below the free reactants in electronic energy, where transition-state theory overstates the rate. No barrier was sought on the way into the complex before it."]}, "run_times": ["search over shapes, conformers and spins, with the learned potential OrbMol-v2 (35 atoms): 506 s on 16 vCPUs (AMD EPYC).", "ωB97X-D3(BJ) relaxations and vibrations, and single points in four functionals, in PySCF (35 atoms): 7,007 s on 32 vCPUs (AMD EPYC).", "search over shapes, conformers and spins, with the learned potential OrbMol-v2, 3 runs (5 to 21 atoms): 13 to 116 s each on 4 vCPUs (AMD EPYC, Intel Xeon).", "ωB97X-D3(BJ) relaxations and vibrations, and single points in four functionals, in PySCF (5 atoms): 66 s on 4 vCPUs (AMD EPYC).", "ωB97X-D3(BJ) relaxations and vibrations, and single points in four functionals, in PySCF (21 atoms): 5,873 s on 16 vCPUs (AMD EPYC).", "ωB97X-D3(BJ) relaxations and vibrations, and single points in four functionals, in PySCF (19 atoms): 1,093 s on 8 vCPUs (AMD EPYC).", "search for a reaction's path, with the learned potential OrbMol-v2, 2 runs (40 atoms): 3,499 to 4,123 s each on 16 vCPUs (AMD EPYC).", "ωB97X-D3(BJ) saddle search and vibrations, and single points in four functionals, in PySCF (40 atoms): 11,192 s on 32 vCPUs (AMD EPYC).", "ωB97X-D3(BJ) relaxation of a complex, its vibrations, and single points in four functionals, in PySCF, 2 runs (40 atoms): 12,399 to 17,879 s each on 32 vCPUs (AMD EPYC).", "ωB97X-V relaxations and vibrations, and single points in four functionals, in PySCF (21 atoms): 3,199 s on 32 vCPUs (AMD EPYC)."]}